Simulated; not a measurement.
{"material": "R-3m SrCN₂(01-12) on R-3m CaCN₂(11-20)", "family": "junctions of semiconductors and insulators", "design": {"substrate": "CaCN2", "film": "SrCN2", "fit": 1}, "method": "One abrupt interface between two stoichiometric slabs in vacuum, at 0 K, with the film strained to the substrate. Indices are on the axes of each space group's standard setting. Each crystal was relaxed beforehand in r²SCAN+rVV10 in VASP. The learned potential PET-MAD ranked its faces and endings, and with D3 chose the arrangement, and but for magnetic metals and some other magnets set the film's thinning and inner displacements and each slab's far face, which DFT holds as they are. r²SCAN+rVV10 in our DFT code (PAW, 480 eV, dipole correction) relaxed up to 6 Å on each side of the interface, and the same atoms of each slab alone, for up to three pairs of endings. The values are those of the pair with the highest work of separation less the cost of its two cuts, which is the potential's less what the bare slabs gain in DFT. Band edges are those of the unstrained bulk crystals in HSE06, plus any spin–orbit shift from r²SCAN in VASP, lined up by the atoms' potentials in each slab's middle, and followed to the interface along any field there.", "check_against_measurements": {"summary": "The valence offsets were compared with published measurements on 103 pairs, whatever face was measured, and the conduction offsets on 40, many of them derived from measured gaps. They were 0.91 and 0.93 eV off (root mean square). Half of the valence offsets were within 0.38 eV, but 19 missed by over 1 eV, and the worst by 3.9 eV. Sorted afterwards, those with a face that is said to be made neutral by a partly filled plane, or with a warning of a field, did no better than predicting no change, and those with a gap of over 6 eV were about 1.2 eV off. The work and the dipole are unchecked. About a fifth of the library was added after this comparison: most of its magnets, ordered alloys and semimetals, every crystal of over 24 atoms, and those with Pr, Nd or a noble gas.", "properties": {"valence offset": {"bar": "missed, with a mean error in a change of 0.92 eV, against a bar of 0.35 and 1.76 for predicting no change", "least_change_taken_as_resolved": "0.95 eV"}, "conduction offset": {"bar": "missed, with a mean error in a change of 0.70 eV, against a bar of 0.35 and 1.42 for predicting no change", "least_change_taken_as_resolved": "0.95 eV"}}}, "known_limit": "Our DFT code often warns that a k-mesh, which is shifted off Γ, lacks the crystal's symmetry. For 107 bulk crystals with that warning, the HSE06 gaps were within 0.1 eV of VASP's. Its effect on the slabs is untested.", "warnings": ["Nothing tests how far the two crystals would react in time, or whether this interface could be grown. Other faces, endings or oxygen contents can give very different values."], "substrate": {"formula": "CaCN2", "space_group": "R-3m", "lattice_lengths_A": [3.667, 3.667, 14.834], "face": "(11-20)", "cells_in_the_ending": 1, "outer_planes_before_relaxing": "CaCN₂, CaCN₂ at 1.8 Å", "on_the_relaxed_bare_face": "each element's outermost atom lies at a depth of 0.0 Å for C, 0.0 Å for N and 0.1 Å for Ca", "hse06_gap_eV": 4.85, "r2scan_rvv10_gap_without_spin_orbit_coupling_eV": 3.92, "spin_orbit_coupling_included": false, "bare_ionisation_energy_eV": 5.18, "bare_electron_affinity_eV": 0.32}, "film": {"formula": "SrCN2", "space_group": "R-3m", "lattice_lengths_A": [3.952, 3.952, 15.122], "face": "(01-12)", "cells_in_the_ending": 1, "outer_planes_before_relaxing": "N, SrC at 0.5 Å, N at 1.0 Å", "on_the_relaxed_bare_face": "each element's outermost atom lies at a depth of 0.0 Å for N, 0.5 Å for C and 0.5 Å for Sr", "note": "The lattice lengths are the unstrained crystal's, and the bare levels the strained film's.", "hse06_gap_eV": 4.41, "r2scan_rvv10_gap_without_spin_orbit_coupling_eV": 3.46, "spin_orbit_coupling_included": true, "bare_ionisation_energy_eV": 5.28, "bare_electron_affinity_eV": 0.88}, "fit": "3 cells of SrCN₂(01-12) on 2 of CaCN₂(11-20), with [01-1-1] along [1-10-1], in 62.8 Å² and 152 atoms; the film is strained by −0.4% and −3.9% in the plane and +3.2% along its normal", "values": {"valence_offset_eV": 0.28, "conduction_offset_eV": -0.16, "work_of_separation_J_per_m2": 0.67, "shortest_distance_across_A": 2.37, "interface_dipole_eV": 0.39, "alignment": "straddling (type I), with the lower conduction edge in SrCN₂ and the higher valence edge in SrCN₂"}, "standard_errors": {}, "definitions": {"valence_offset_eV": "The film's valence edge less the substrate's.", "conduction_offset_eV": "The film's conduction edge less the substrate's.", "work_of_separation_J_per_m2": "The energy to part the interface into two relaxed slabs, with the film still strained.", "shortest_distance_across_A": "The shortest distance between an atom of the substrate and one of the film.", "interface_dipole_eV": "How far joining raises the film's levels against the substrate's, from where a common vacuum level puts them."}, "search": ["the learned potential PET-MAD, with D3's dispersion, relaxed 32 placings, and has a work of separation of 0.69 J/m² for this one", "CaCN₂ ends, before relaxing and in one cell of its face, in CaCN₂, CaCN₂ at 1.8 Å", "SrCN₂ ends, before relaxing and in one cell of its face, in N, SrC at 0.5 Å, N at 1.0 Å"], "other_endings": [], "bonding": "shortest distance across 2.37 Å (N–Ca, the film's atom first); contacts within 1.17 times their covalent radii and 0.7 Å of both atoms' shortest: N–Ca 3.2 per nm² at 2.37–2.59 Å, C–Ca 1.6 per nm² at 2.70 Å, Sr–N 6.4 per nm² at 2.74–3.02 Å", "structure": {"cell_A": [[5.379, 0.0, 0.0], [0.379, 11.677, 0.0], [0.0, 0.0, 50.4]], "symbols": "Ca C N N Ca C N N Ca C N N Ca C N N Ca C N N Ca C N N Ca C N N Ca C N N Ca C N N Ca C N N Ca C N N Ca C N N Ca C N N Ca C N N Ca C N N Ca C N N Ca C N N Ca C N N Ca C N N Ca C N N N Sr C N N Sr C N N Sr C N N Sr C N N Sr C N N Sr C N N Sr C N N Sr C N N Sr C N N Sr C N N Sr C N N Sr C N N Sr C N N Sr C N N Sr C N N Sr C N N Sr C N N Sr C N", "substrate_atoms": 80, "positions_from_the_learned_potential_A": [[4.14, 2.93, 7.56], [2.71, 0.01, 7.41], [3.74, 0.66, 7.41], [4.55, 5.19, 7.43], [0.01, 0.0, 9.12], [1.45, 2.92, 9.25], [2.56, 3.42, 9.24], [0.33, 2.42, 9.25], [4.13, 2.92, 11.09], [2.69, 0.0, 11.04], [3.82, 0.48, 11.04], [4.44, 5.36, 11.05], [5.38, 0.0, 12.9], [1.44, 2.92, 12.9], [2.57, 3.4, 12.9], [0.31, 2.44, 12.9], [4.13, 2.92, 14.73], [2.69, 0.0, 14.73], [3.82, 0.48, 14.73], [4.44, 5.35, 14.73], [5.38, 0.0, 16.57], [1.44, 2.92, 16.57], [2.57, 3.4, 16.57], [0.31, 2.44, 16.57], [4.13, 2.92, 18.4], [2.69, 0.0, 18.4], [3.82, 0.48, 18.4], [4.44, 5.35, 18.4], [0.43, 11.66, 20.19], [1.48, 2.92, 20.22], [2.59, 3.43, 20.27], [0.36, 2.42, 20.17], [4.25, 2.97, 22.05], [2.83, 0.01, 22.02], [3.92, 0.57, 22.03], [4.3, 5.4, 22.11], [0.25, 0.19, 23.67], [1.77, 2.89, 23.85], [2.93, 3.25, 24.07], [0.62, 2.56, 23.62], [1.64, 8.76, 7.56], [0.21, 5.84, 7.41], [1.24, 6.5, 7.41], [2.05, 11.03, 7.43], [2.89, 5.84, 9.12], [4.32, 8.76, 9.25], [5.44, 9.26, 9.24], [3.21, 8.26, 9.25], [1.63, 8.76, 11.09], [0.19, 5.84, 11.04], [1.32, 6.32, 11.04], [1.94, 11.2, 11.05], [2.88, 5.84, 12.9], [4.32, 8.76, 12.9], [5.45, 9.24, 12.9], [3.19, 8.27, 12.9], [1.63, 8.76, 14.73], [5.57, 5.84, 14.73], [1.32, 6.32, 14.73], [1.94, 11.19, 14.73], [2.88, 5.84, 16.57], [4.32, 8.76, 16.57], [5.45, 9.24, 16.57], [3.19, 8.27, 16.57], [1.63, 8.76, 18.4], [5.57, 5.84, 18.4], [1.32, 6.32, 18.4], [1.94, 11.19, 18.4], [2.83, 5.87, 20.24], [4.32, 8.76, 20.33], [5.46, 9.22, 20.32], [3.18, 8.3, 20.33], [1.63, 8.76, 22.23], [5.41, 5.89, 22.11], [1.17, 6.37, 22.11], [2.11, 11.14, 22.02], [2.58, 5.66, 23.86], [4.33, 8.74, 23.96], [5.13, 9.67, 23.86], [3.53, 7.81, 24.08], [2.01, 3.21, 42.99], [3.46, 1.21, 42.47], [1.15, 10.94, 42.49], [5.41, 10.88, 41.97], [3.16, 1.21, 39.93], [5.11, 10.88, 39.36], [2.1, 1.15, 39.32], [1.03, 1.09, 38.72], [4.47, 3.16, 36.77], [0.68, 1.07, 36.13], [3.68, 10.8, 36.13], [2.64, 10.65, 35.49], [0.4, 1.21, 33.55], [2.36, 10.8, 32.91], [4.74, 1.07, 32.91], [3.7, 0.92, 32.28], [1.7, 2.98, 30.27], [3.33, 1.02, 29.64], [0.98, 10.75, 29.77], [5.27, 10.7, 29.2], [3.02, 0.98, 26.98], [4.96, 10.54, 26.66], [1.92, 0.83, 26.46], [0.82, 0.67, 25.94], [2.13, 7.1, 42.99], [3.58, 5.1, 42.47], [0.9, 3.15, 42.49], [5.15, 3.09, 41.97], [3.29, 5.11, 39.93], [4.86, 3.1, 39.36], [2.22, 5.04, 39.32], [1.16, 4.98, 38.72], [4.6, 7.05, 36.77], [0.8, 4.96, 36.13], [3.43, 3.01, 36.13], [2.39, 2.87, 35.49], [0.53, 5.1, 33.55], [2.11, 3.01, 32.91], [4.86, 4.96, 32.91], [3.82, 4.81, 32.28], [1.88, 6.87, 30.33], [3.43, 4.84, 29.65], [0.68, 2.94, 29.58], [5.04, 2.9, 28.9], [3.07, 4.89, 27.0], [4.67, 2.91, 26.16], [1.97, 4.94, 26.44], [0.93, 5.02, 25.8], [2.26, 10.99, 42.99], [3.71, 8.99, 42.47], [1.02, 7.04, 42.49], [5.28, 6.98, 41.97], [3.42, 9.0, 39.93], [4.98, 6.99, 39.36], [2.35, 8.94, 39.32], [1.29, 8.87, 38.72], [4.72, 10.94, 36.77], [0.93, 8.85, 36.13], [3.56, 6.91, 36.13], [2.52, 6.76, 35.49], [0.65, 9.0, 33.55], [2.24, 6.91, 32.91], [4.99, 8.85, 32.91], [3.95, 8.71, 32.28], [2.06, 10.8, 30.34], [3.62, 8.76, 29.78], [0.81, 6.78, 29.73], [5.12, 6.7, 29.13], [3.32, 8.83, 27.31], [4.71, 6.86, 26.57], [2.18, 8.69, 26.86], [1.06, 8.55, 26.42]], "relaxed_positions_A": [[4.14, 2.93, 7.56], [2.71, 0.01, 7.41], [3.74, 0.66, 7.41], [4.55, 5.19, 7.43], [0.01, 0.0, 9.12], [1.45, 2.92, 9.25], [2.56, 3.42, 9.24], [0.33, 2.42, 9.25], [4.13, 2.92, 11.09], [2.69, 0.0, 11.04], [3.82, 0.48, 11.04], [4.44, 5.36, 11.05], [5.38, 0.0, 12.9], [1.44, 2.92, 12.9], [2.57, 3.4, 12.9], [0.31, 2.44, 12.9], [4.13, 2.92, 14.73], [2.69, 0.0, 14.73], [3.82, 0.48, 14.73], [4.44, 5.35, 14.73], [5.38, 0.0, 16.57], [1.44, 2.92, 16.57], [2.57, 3.4, 16.57], [0.31, 2.44, 16.57], [4.13, 2.92, 18.4], [2.69, 0.0, 18.4], [3.82, 0.48, 18.4], [4.44, 5.35, 18.4], [0.42, 11.65, 20.18], [1.48, 2.92, 20.19], [2.6, 3.44, 20.25], [0.37, 2.41, 20.13], [4.26, 2.98, 22.01], [2.83, 0.02, 21.98], [3.91, 0.58, 22.0], [4.31, 5.4, 22.09], [0.26, 0.2, 23.63], [1.79, 2.89, 23.78], [2.94, 3.25, 24.02], [0.64, 2.56, 23.53], [1.64, 8.76, 7.56], [0.21, 5.84, 7.41], [1.24, 6.5, 7.41], [2.05, 11.03, 7.43], [2.89, 5.84, 9.12], [4.32, 8.76, 9.25], [5.44, 9.26, 9.24], [3.21, 8.26, 9.25], [1.63, 8.76, 11.09], [0.19, 5.84, 11.04], [1.32, 6.32, 11.04], [1.94, 11.2, 11.05], [2.88, 5.84, 12.9], [4.32, 8.76, 12.9], [5.45, 9.24, 12.9], [3.19, 8.27, 12.9], [1.63, 8.76, 14.73], [5.57, 5.84, 14.73], [1.32, 6.32, 14.73], [1.94, 11.19, 14.73], [2.88, 5.84, 16.57], [4.32, 8.76, 16.57], [5.45, 9.24, 16.57], [3.19, 8.27, 16.57], [1.63, 8.76, 18.4], [5.57, 5.84, 18.4], [1.32, 6.32, 18.4], [1.94, 11.19, 18.4], [2.84, 5.88, 20.23], [4.32, 8.76, 20.29], [5.46, 9.22, 20.28], [3.18, 8.3, 20.29], [1.63, 8.76, 22.22], [5.43, 5.88, 22.08], [1.19, 6.36, 22.07], [2.11, 11.14, 21.97], [2.58, 5.67, 23.84], [4.3, 8.78, 23.86], [5.12, 9.7, 23.78], [3.49, 7.85, 23.94], [2.03, 3.21, 42.9], [3.48, 1.21, 42.38], [1.17, 10.94, 42.4], [5.43, 10.88, 41.88], [3.19, 1.22, 39.84], [5.13, 10.89, 39.27], [2.12, 1.16, 39.23], [1.06, 1.09, 38.62], [4.49, 3.16, 36.67], [0.7, 1.07, 36.04], [3.71, 10.8, 36.04], [2.67, 10.66, 35.4], [0.42, 1.21, 33.46], [2.39, 10.8, 32.82], [4.76, 1.07, 32.82], [3.72, 0.92, 32.18], [1.72, 2.99, 30.19], [3.35, 1.03, 29.57], [1.0, 10.75, 29.69], [5.29, 10.69, 29.12], [3.06, 0.98, 26.91], [4.99, 10.55, 26.61], [1.96, 0.83, 26.39], [0.85, 0.67, 25.88], [2.16, 7.1, 42.9], [3.61, 5.1, 42.38], [0.92, 3.15, 42.4], [5.18, 3.1, 41.88], [3.31, 5.11, 39.84], [4.88, 3.1, 39.27], [2.25, 5.05, 39.23], [1.18, 4.99, 38.62], [4.62, 7.05, 36.67], [0.83, 4.96, 36.04], [3.45, 3.02, 36.04], [2.41, 2.87, 35.4], [0.55, 5.11, 33.46], [2.13, 3.02, 32.82], [4.89, 4.96, 32.82], [3.85, 4.82, 32.18], [1.9, 6.87, 30.24], [3.44, 4.85, 29.57], [0.7, 2.94, 29.5], [5.06, 2.9, 28.81], [3.08, 4.9, 26.92], [4.69, 2.92, 26.1], [1.97, 4.95, 26.37], [0.93, 5.02, 25.72], [2.28, 11.0, 42.9], [3.73, 8.99, 42.38], [1.05, 7.05, 42.4], [5.3, 6.99, 41.88], [3.44, 9.0, 39.84], [5.01, 7.0, 39.27], [2.37, 8.94, 39.23], [1.31, 8.88, 38.62], [4.75, 10.95, 36.67], [0.95, 8.86, 36.04], [3.58, 6.91, 36.04], [2.54, 6.76, 35.4], [0.68, 9.0, 33.46], [2.26, 6.91, 32.82], [5.01, 8.86, 32.82], [3.97, 8.71, 32.18], [2.09, 10.81, 30.25], [3.63, 8.76, 29.71], [0.83, 6.79, 29.64], [5.14, 6.7, 29.05], [3.32, 8.84, 27.23], [4.73, 6.87, 26.51], [2.19, 8.69, 26.77], [1.08, 8.54, 26.3]], "largest_force_eV_per_A": 0.036}, "run_times": ["structure search with the learned potential PET-MAD and D3 (152 atoms): 419 s on 16 vCPUs (AMD EPYC).", "r²SCAN+rVV10 potentials and edges of a bulk crystal in our DFT code, 2 runs (4 atoms): 5 to 8 s each on 16 vCPUs (AMD EPYC).", "HSE06 band edges of a bulk crystal in our DFT code, 2 runs (4 atoms): 6 to 8 s each on 16 vCPUs (AMD EPYC, Intel Xeon).", "r²SCAN+rVV10 relaxation of a slab in our DFT code, 3 runs (72 to 152 atoms): 68 to 696 s each on 16 vCPUs (Intel Xeon).", "r²SCAN+rVV10 single point of a slab in our DFT code, 3 runs (72 to 152 atoms): 33 to 129 s each on 16 vCPUs (Intel Xeon)."]}